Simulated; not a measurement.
{"title": "Diffusion of P through Ni₂Al₃, as an interstitial", "series": ["Light impurities in Ni₂Al₃, between the sites", "P in intermetallic compounds, between the sites"], "method": "Plane-wave PAW DFT in VASP 6.6.1, in a neutral periodic cell of the ideal crystal, of fixed size, with no spin–orbit coupling. The supercells have no spin, though PBEsol tested the guest's main structures for a moment. The learned potentials PET-MAD-S 1.6 and PET-OMat-S 1.0 proposed structures and shaped the optimiser's steps, and give none of the values. r²SCAN relaxed them with quicker settings: a coarse 2×2×2 k-mesh, a smearing of 0.2 eV, a cutoff of 400 eV, and softer PAW datasets, some with fewer semicore shells. Those also gave the guest's force constants, by central differences with the host held still. Its final energies are single points at 500 eV, with the recommended or harder datasets, on a 5×5×5 mesh in the coarse mesh's density (Harris's energy), extrapolated from a smearing of 0.1 eV to none. For those each structure was given any symmetry that it had within 0.1 Å, and stretched to those datasets' lattice, which was relaxed at 800 eV. r²SCAN+rVV10, PBEsol and RPBE gave single points at those structures on the coarse mesh, stretched to each one's own lattice (for r²SCAN+rVV10 only to first order, by the pressure), and take r²SCAN's correction for the mesh and its force constants. Each relaxed its own gases and elements.", "search": "Between them the potentials found 39 forms and tried 176 paths. r²SCAN's runs on those that could matter numbered 63 for single points, 2 for relaxations and 3 for searches for saddles. Each new saddle that converged was followed down to its ends. Twenty random cases were searched again, harder and from another seed but with the same potentials. They gave no path that was over 0.02 eV (1%) lower. The guest may push out a host atom that stays near, but the crystal has no other defect. In a real film, grain boundaries are often much faster than the lattice.", "definitions": "A migration barrier is the highest saddle of the lowest path found on which the guest can travel without end in those directions, over its lowest form. Directions are on the conventional cell's three axes. The diffusivity is a lone interstitial's, from harmonic transition-state theory for each hop found, summed over the crystal's network of them. It counts only the guest's own vibrations, and leaves out the host's, tunnelling, recrossing, expansion, melting and changes of phase. The theory fails where a barrier is under a few kT, and an error of 0.1 eV is 0.75 decades at 400 °C. The activation energy and D₀ are those of the tangent to ln D against 1/kT. The permeability is the interstitials' steady flux times a film's thickness, with 1 bar of each named gas on one side and no guest on the other. It assumes a dilute solution, surfaces in equilibrium with the gases, and that no compound of the guest forms, so under a reactive gas it's only a coefficient, to be scaled down to the guest's real activity. A relaxation volume is the defect's swelling of the crystal at a fixed shape: the rise in the cell's pressure times its volume, over the bulk modulus for an even scaling of the perfect crystal. A free crystal's can differ much where the crystal is anisotropic or its atoms shift under pressure, and a small one even in sign. The strain energy is roughly what the even swelling would release, and hasn't been taken off.", "known_errors": "We found no sound measurement for this sort of guest and host, so these values are unchecked. In tests, a still finer mesh moved barriers by up to 0.04 eV (3%) in eight cases, harder datasets at 600 eV by up to 0.01 eV (1%) in six, and a self-consistent density by as much in five. The fine mesh's own correction can be 0.2 eV (about 10%), so the path that the coarse one chose may not be quite the lowest. The cell's size wasn't tested. Relaxation volumes come from the coarse mesh, and were up to 12% off for five interstitials, and probably about 20% for copper's vacancy, though one doubtful test gave 50%. A hop that seemed to lie well under the highest had only one single point, which can miss its top.", "host": {"name": "Ni₂Al₃", "structure": "Ni₂Al₃ type", "space_group": "P-3m1 (164)", "r²SCAN lattice constants, Å": [4.002, 4.001, 4.866], "r²SCAN bulk modulus, under a uniform stretch with no relaxation, GPa": 145, "supercell": "90 sites, about 12 Å or more from their images", "formation energy, eV per atom": {"r²SCAN": -0.65, "r²SCAN+rVV10": -0.64, "PBEsol": -0.62, "RPBE": -0.6}, "r²SCAN mean Bader charges, e": {"Ni": -2.64, "Al": 1.76}}, "traps": "In r²SCAN, the Al vacancy binds this guest by 3.62 eV. In r²SCAN, the Ni vacancy binds this guest by 0.99 eV. With vacancies in equilibrium, r²SCAN has at most about 10^-3 of the guests as interstitials at 400 °C. So a measured diffusivity would be that much lower, unless the guest moves faster with vacancies, which wasn't calculated. Such traps lower the effective diffusivity, but not the steady permeation by interstitials.", "values": {"migration barrier within the (0 0 1) plane, eV": {"static": {"r²SCAN": 1.0, "r²SCAN+rVV10": 1.03, "PBEsol": 0.86, "RPBE": 0.66}, "with zero-point energies": {"r²SCAN": 0.98, "r²SCAN+rVV10": 1.02, "PBEsol": 0.84, "RPBE": 0.64}}, "migration barrier in all three dimensions, eV": {"static": {"r²SCAN": 2.85, "r²SCAN+rVV10": 2.86, "PBEsol": 2.69, "RPBE": 2.42}, "with zero-point energies": {"r²SCAN": 2.83, "r²SCAN+rVV10": 2.85, "PBEsol": 2.67, "RPBE": 2.4}}, "agreement": "r²SCAN, r²SCAN+rVV10, PBEsol and RPBE put the lowest static barrier from 0.66 to 1.03 eV, a spread of 37% of r²SCAN's value. Only r²SCAN is at its own minimum and saddle, which may explain part of that.", "diffusivity in the fastest direction": {"direction, in r²SCAN at 400 °C": "within the (0 0 1) plane", "log₁₀ D, with D in m²/s": {"100 °C": {"r²SCAN": -19.6, "r²SCAN+rVV10": -20.1, "PBEsol": -17.7, "RPBE": -15.0}, "400 °C": {"r²SCAN": -13.7, "r²SCAN+rVV10": -14.0, "PBEsol": -12.6, "RPBE": -11.2}, "800 °C": {"r²SCAN": -11.1, "r²SCAN+rVV10": -11.2, "PBEsol": -10.3, "RPBE": -9.5}}, "activation energy at 400 °C, eV": {"r²SCAN": 0.96, "r²SCAN+rVV10": 1.0, "PBEsol": 0.83, "RPBE": 0.62}, "log₁₀ D₀ at 400 °C, with D₀ in m²/s": {"r²SCAN": -6.5, "r²SCAN+rVV10": -6.5, "PBEsol": -6.4, "RPBE": -6.5}}, "diffusivity in the slowest direction": {"direction, in r²SCAN at 400 °C": "along [0 0 1]", "log₁₀ D, with D in m²/s": {"100 °C": {"r²SCAN": -43.5, "r²SCAN+rVV10": -43.7, "PBEsol": -41.3, "RPBE": -37.7}, "400 °C": {"r²SCAN": -26.5, "r²SCAN+rVV10": -26.6, "PBEsol": -25.2, "RPBE": -23.3}, "800 °C": {"r²SCAN": -18.7, "r²SCAN+rVV10": -18.7, "PBEsol": -17.9, "RPBE": -16.7}}, "activation energy at 400 °C, eV": {"r²SCAN": 2.81, "r²SCAN+rVV10": 2.83, "PBEsol": 2.66, "RPBE": 2.38}, "log₁₀ D₀ at 400 °C, with D₀ in m²/s": {"r²SCAN": -5.4, "r²SCAN+rVV10": -5.4, "PBEsol": -5.3, "RPBE": -5.4}}, "log₁₀ of the permeability in the fastest direction, in atoms m⁻¹ s⁻¹": {"under P₂": {"100 °C": {"r²SCAN": 5.0, "r²SCAN+rVV10": 8.1, "PBEsol": 12.8, "RPBE": 4.7}, "400 °C": {"r²SCAN": 10.8, "r²SCAN+rVV10": 12.5, "PBEsol": 15.1, "RPBE": 10.6}, "800 °C": {"r²SCAN": 13.5, "r²SCAN+rVV10": 14.5, "PBEsol": 16.2, "RPBE": 13.4}}, "under PH₃ and H₂": {"100 °C": {"r²SCAN": -1.3, "r²SCAN+rVV10": 1.8, "PBEsol": 5.1, "RPBE": 0.6}, "400 °C": {"r²SCAN": 9.7, "r²SCAN+rVV10": 11.4, "PBEsol": 13.2, "RPBE": 10.7}, "800 °C": {"r²SCAN": 14.9, "r²SCAN+rVV10": 16.0, "PBEsol": 17.1, "RPBE": 15.5}}}}, "the lowest form, in r²SCAN": {"form": "The guest is on a site of Al, 0.33 Å from its centre. An atom of Al (2.7 Å from the guest) lies off the sites, or shares one.", "guest's nearest atoms' distances, Å": {"Ni": [2.24, 2.24, 2.24, 2.39, 2.39, 2.39], "Al": [2.65, 2.75, 2.75, 2.75]}, "guest's Bader charge, e": -0.72, "guest's Bader volume, Å³": 15.6, "quanta of the guest's vibrations, meV": [24, 39, 39], "relaxation volume, Å³": 4.2, "strain energy of the fixed cell, eV": 0.01, "atoms around the guest (x y z from it, Å)": "Ni 1.91 1.10 -0.38; Ni -1.91 1.10 -0.38; Ni 0.00 -2.21 -0.38; Ni 0.00 2.12 1.09; Ni 1.84 -1.06 1.09; Ni -1.84 -1.06 1.09; Al 0.00 0.00 2.65; Al 0.00 2.36 -1.41; Al 2.04 -1.18 -1.41; Al -2.04 -1.18 -1.41; Al -2.18 1.26 2.06; Al 2.18 1.26 2.06; Al 0.00 -2.51 2.06"}, "the highest saddle for travel within the (0 0 1) plane, in r²SCAN": {"on a hop in which": "an atom of Al moves 2.22 Å and the guest moves 1.96 Å", "form": "The guest lies 1.44 Å from the nearest site, which is one of Al. Site with no atom of its own within 0.7 Å: Al (1.4 Å from the guest). An atom of Al (2.3 Å from the guest) lies off the sites, or shares one.", "guest's nearest atoms' distances, Å": {"Ni": [2.27, 2.4, 2.43], "Al": [2.32, 2.42, 2.5, 2.6, 2.86, 2.94]}, "guest's Bader charge, e": -1.51, "guest's Bader volume, Å³": 19.6, "quanta of the guest's vibrations across the path, meV": [34, 39], "relaxation volume, Å³": 9.6, "strain energy of the fixed cell, eV": 0.03, "atoms around the guest (x y z from it, Å)": "Ni -1.85 0.22 1.29; Al 1.00 2.08 0.19; Ni 0.12 1.38 -1.96; Al -2.12 0.19 -1.16; Ni 2.05 0.25 1.29; Al 0.11 -0.98 2.30; Al 2.32 0.11 -1.17; Al -1.88 -2.13 0.33; Al 0.11 -0.93 -2.78; Al 2.08 -2.13 0.34; Ni 0.13 1.41 2.68; Al 0.11 -3.25 -1.12"}, "the highest saddle for travel in all three dimensions, in r²SCAN": {"on a hop in which": "an atom of Ni moves 2.95 Å", "form": "The guest is on a site of Al, 0.21 Å from its centre. Site with no atom of its own within 0.7 Å: Ni (2.3 Å from the guest). An atom of Al (2.5 Å from the guest) lies off the sites, or shares one. An atom of Ni (3.2 Å from the guest) lies off the sites, or shares one.", "guest's nearest atoms' distances, Å": {"Ni": [2.28, 2.35, 2.39, 2.5], "Al": [2.49, 2.62, 2.67, 2.68, 2.94]}, "guest's Bader charge, e": -1.06, "guest's Bader volume, Å³": 19.0, "quanta of the guest's vibrations, meV": [26, 29, 39], "relaxation volume, Å³": 6.7, "strain energy of the fixed cell, eV": 0.02, "atoms around the guest (x y z from it, Å)": "Ni -1.77 1.13 -0.89; Ni 0.26 -0.06 2.33; Ni 0.26 -2.22 -0.83; Al 2.13 -1.12 0.64; Ni 2.12 1.03 -0.83; Al 0.20 2.42 -0.98; Al -1.84 1.17 1.54; Al -1.77 -1.15 -1.65; Al 0.09 -2.48 1.57; Al 2.26 1.32 1.57; Al 2.03 -1.05 -2.09; Ni 0.25 1.35 -2.94"}, "path": {"about": "These hops can be repeated without end, with any steps between forms that differ by under 0.35 Å, which are taken to have no barrier and aren't listed. Energies here are r²SCAN's with the quicker settings, which can be 0.1 eV or more off, over form A, which is the lowest. A form with no energy wasn't fully relaxed in DFT, and its shape may be a learned potential's.", "forms": {"A": {"energy, eV": 0.0, "form": "The guest is on a site of Al, 0.33 Å from its centre. An atom of Al (2.7 Å from the guest) lies off the sites, or shares one.", "guest's nearest atoms' distances, Å": {"Ni": [2.24, 2.24, 2.24, 2.39, 2.39, 2.39], "Al": [2.65, 2.75, 2.75, 2.75]}}, "B": {"energy, eV": null, "form": "The guest lies 1.82 Å from the nearest site, which is one of Al.", "guest's nearest atoms' distances, Å": {"Ni": [2.4, 2.4, 2.4], "Al": [2.46, 2.5, 2.51, 2.51, 2.7, 2.7, 2.7, 3.04]}}, "C": {"energy, eV": null, "form": "The guest lies 2.03 Å from the nearest site, which is one of Al.", "guest's nearest atoms' distances, Å": {"Al": [2.35, 2.5, 2.5, 2.57, 2.65, 2.65, 2.71, 2.85], "Ni": [2.5, 2.51, 2.66]}}, "D": {"energy, eV": 0.11, "form": "The guest is on a site of Al, 0.19 Å from its centre. An atom of Al (2.5 Å from the guest) lies off the sites, or shares one.", "guest's nearest atoms' distances, Å": {"Ni": [2.27, 2.33, 2.33, 2.41, 2.42], "Al": [2.54, 2.64, 2.82, 2.82]}}}, "hops": [{"from": "A", "to": "B", "top, eV": null, "note": "No saddle was shown to join these forms. The path is a learned potential's or a straight one, which DFT checked only by single points."}, {"from": "B", "to": "C", "in which": "the guest moves 0.54 Å", "top, eV": 0.68}, {"from": "C", "to": "D", "in which": "an atom of Al moves 2.22 Å and the guest moves 1.96 Å", "top, eV": 0.97}, {"from": "D", "to": "C", "in which": "an atom of Al moves 2.22 Å and the guest moves 1.96 Å", "top, eV": 0.97}, {"from": "C", "to": "B", "in which": "the guest moves 0.54 Å", "top, eV": 0.68}, {"from": "B", "to": "A", "top, eV": null, "note": "No saddle was shown to join these forms. The path is a learned potential's or a straight one, which DFT checked only by single points."}]}, "notes_on_the_results": {"doubts": ["At a limiting saddle it's mostly the host's atoms that move, so its prefactor assumes a quantum of 20 meV for them."]}, "run_times": ["a perfect crystal, relaxed in r²SCAN in VASP, 4 runs (1 to 5 atoms): 50 to 690 s each on 32 vCPUs (AMD EPYC).", "a perfect crystal, relaxed in PBEsol in VASP, 3 runs (1 to 5 atoms): 27 to 239 s each on 32 vCPUs (AMD EPYC, Intel Xeon).", "a perfect crystal, relaxed in RPBE in VASP, 3 runs (1 to 5 atoms): 27 to 380 s each on 32 vCPUs (AMD EPYC).", "a perfect crystal, relaxed in r²SCAN+rVV10 in VASP, 3 runs (1 to 5 atoms): 52 to 560 s each on 32 vCPUs (AMD EPYC, Intel Xeon).", "a reference gas, relaxed in r²SCAN in VASP, with its vibrations, 3 runs (2 to 4 atoms): 186 to 377 s each on 16 vCPUs (AMD EPYC).", "a reference gas, relaxed in PBEsol in VASP, with its vibrations, 3 runs (2 to 4 atoms): 65 to 195 s each on 16 vCPUs (AMD EPYC, Intel Xeon).", "a reference gas, relaxed in RPBE in VASP, with its vibrations, 3 runs (2 to 4 atoms): 90 to 153 s each on 16 vCPUs (AMD EPYC).", "a reference gas, relaxed in r²SCAN+rVV10 in VASP, with its vibrations, 3 runs (2 to 4 atoms): 446 to 859 s each on 16 vCPUs (AMD EPYC).", "single points in r²SCAN and r²SCAN+rVV10 in VASP, with Bader charges by critic2, and r²SCAN's levels on the fine mesh, 5 runs (90 to 91 atoms): 1,713 to 3,689 s each on 32 vCPUs (AMD EPYC, Intel Xeon).", "a PBEsol single point in VASP, on the coarse mesh, 5 runs (90 to 91 atoms): 352 to 549 s each on 16 vCPUs (AMD EPYC, Intel Xeon).", "a RPBE single point in VASP, on the coarse mesh, 5 runs (90 to 91 atoms): 296 to 588 s each on 16 vCPUs (AMD EPYC, Intel Xeon).", "a search for forms and paths with the learned potential PET-MAD-S 1.6, which only proposes structures (91 atoms): 2,681 s on 8 vCPUs (AMD EPYC).", "a search for forms and paths with the learned potential PET-OMat-S 1.0, which only proposes structures (91 atoms): 1,123 s on 8 vCPUs (AMD EPYC).", "the choice of the next runs, with any further paths from the learned potential PET-MAD-S 1.6, 6 runs: 3 to 647 s each on 4 vCPUs (AMD EPYC, Intel Xeon).", "a r²SCAN single point in VASP, to screen a proposed structure, 63 runs (91 atoms): 312 to 1,318 s each on 16 vCPUs (AMD EPYC, Intel Xeon).", "a r²SCAN relaxation in VASP, with the guest's force constants, 2 runs (91 atoms): 1,120 to 2,526 s each on 32 vCPUs (AMD EPYC, Intel Xeon).", "a r²SCAN search for a saddle in VASP, with the guest's force constants and a descent to its ends, 3 runs (91 atoms): 2,372 to 3,158 s each on 32 vCPUs (AMD EPYC, Intel Xeon).", "PBEsol single points in VASP, with and without spin, 2 runs (91 atoms): 1,034 to 1,087 s each on 16 vCPUs (Intel Xeon)."]}